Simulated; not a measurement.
{"formula": "BaP6N12H4", "space_group": "Fmm2", "property": "effective masses", "method": {"name": "r²SCAN without spin–orbit coupling or phonons, as the bare bands' conductivity masses, averaged over each edge's carriers at 300 K", "program": "The DFT code and BoltzTraP2 26.3.1", "known_error": "We have no test on bands as narrow as its holes', whose masses depend strongly on the functional, and whose real carriers often hop as small polarons, while in our tests the electrons' masses of 12 semiconductors were 8% off HSE06's."}, "notes": ["A carrier's mass is the harmonic mean over directions.", "The distance to the next band is the least at one k-point, among the states within 0.1 eV of the edge.", "Coordinates of k are in the reciprocal axes of the conventional cell.", "The remaining notes are on the crystal's structure and ground state.", "The gap in r²SCAN is typically 20 to 30% too narrow, by our tests."], "values": {"electron_mass_mₑ": 0.86, "electron_masses_by_direction_mₑ": {"along c": 0.77, "along b": 0.8, "along a": 1.1}, "electron_density_of_states_mass_mₑ": 0.83, "effective_density_of_conduction_states_at_300_K_per_cm3": 1.9e+19, "conduction_bottom_at": "zone-boundary point k = (0, 1, 0)", "distance_to_the_next_conduction_band_eV": 0.15, "hole_mass_mₑ": 4.3, "hole_masses_by_direction_mₑ": {"along b": 3.4, "along c": 3.8, "along a": 7.7}, "hole_density_of_states_mass_mₑ": 4.8, "effective_density_of_valence_states_at_300_K_per_cm3": 2.7e+20, "valence_top_at": "zone-boundary point k = (0, 1, 0)", "distance_to_the_next_valence_band_eV": 0.04}, "structure": {"cell": {"a": 8.791, "b": 23.537, "c": 4.986}, "sites": [["Ba", "4a", 0, 0, 0.0004], ["P", "8c", 0, 0.2155, 0.4402], ["P", "16e", 0.163, 0.1019, 0.4876], ["N", "8c", 0, 0.0763, 0.5645], ["N", "8c", 0, 0.2293, 0.1239], ["N", "16e", 0.1469, 0.1735, 0.5135], ["N", "16e", 0.2052, 0.0824, 0.1876], ["H", "16e", 0.25, 0.1933, 0.0077]], "relaxed_in": "r²SCAN", "starting_structure": "a guess, made by putting other elements into another crystal's structure, and relaxing or resizing it with learned potentials"}, "ground_state": {"method": "r²SCAN", "program": "dft", "energy_above_hull_meV_per_atom": 0, "magnetic_order": "none"}, "run_times": {"this_property": ["r²SCAN single point with band energies, 5 runs (23 atoms, 36 k-points): from 13 s (bands at 48 k-points) to 36 s (bands at 320 k-points) on 16 vCPUs, summing to 2.2 min.", "r²SCAN single point with band energies (23 atoms, 36 k-points, bands at 1 k-point): 19 s on 4 vCPUs (Intel Xeon).", "BoltzTraP2, band interpolation and Boltzmann transport (23 atoms, 5 bands, 450 irreducible k-points): 5 s on 4 vCPUs (AMD EPYC).", "Together these used 37 vCPU-minutes."]}}